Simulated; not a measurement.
{"formula": "Gd3AsS5Cl2", "space_group": "Cc", "property": "orbital make-up of the electronic states", "method": {"name": "r²SCAN, with Löwdin's projections of the states", "program": "our DFT code", "known_error": "In our tests on 61 crystals, our DFT code and VASP agreed within 0.05 eV on a centre and 1 point on a share nine times in ten, but another choice of orbitals often changes a share by 10 to 60% of itself, and typically moves a centre by 0.1 eV, or by 0.3 for an early metal's d and 0.7 for a metal's p."}, "notes": ["Our DFT code projects the states on free atoms' orbitals, made orthogonal by Löwdin's method, and our own script averages over energy, so counts and shares are approximate.", "A shell's centre is the mean energy of the middle 80% of its filled states, over all its element's atoms, and its marks are the means around their 10% and 90% points. Its count includes its share of the bonds, so a formally empty shell has one too.", "r²SCAN puts Gd's filled 4f states about 3 eV too high, and its empty ones too low.", "Energies are from the valence-band top, and states are counted down to −12 eV, or −17 for Gd 5d, As 4s, As 4p, S 3p and Cl 3p. A shell may have gaps between its marks, so its centre is a mean and needn't be a level. Weight in a distant band can pull a mark far out, and the centre too.", "The shares of the highest filled and the lowest empty state are means over any states that are degenerate with them. Those within 0.3 eV can differ, since a flatter band nearby can outweigh that state.", "The rest of the states lies in shells that aren't named, such as most elements' outer s, or in no orbital, as between the atoms. Most metals' empty p shells aren't projected on, so their neighbours' counts and shares take in part of that weight.", "The d shell of Gd is wide enough to take in part of the neighbours' states, so its weight in the filled states can be too high.", "These states are calculated without spin–orbit coupling, which would split Gd 4f.", "The remaining notes are on the crystal's structure and ground state.", "The gap in r²SCAN is typically 20 to 30% too narrow, by our tests.", "r²SCAN can choose the wrong magnetic order, or give one to a crystal that really has none."], "caution": "The crystal's structure or ground state is in some doubt; see the notes after the results.", "structure": {"cell": {"a": 21.68, "b": 6.779, "c": 6.891, "beta": 98.78}, "sites": [["Gd", "4a", 0, 0.2013, 0], ["Gd", "4a", 0.1538, 0.2052, 0.6499], ["Gd", "4a", 0.3007, 0.2093, 0.1302], ["As", "4a", 0.4549, 0.189, 0.9381], ["S", "4a", 0.0324, 0.4273, 0.6679], ["S", "4a", 0.0739, 0.0551, 0.3302], ["S", "4a", 0.2299, 0.0572, 0.3924], ["S", "4a", 0.3858, 0.057, 0.4685], ["S", "4a", 0.4198, 0.4187, 0.1332], ["Cl", "4a", 0.1628, 0.3996, 0.0079], ["Cl", "4a", 0.2878, 0.402, 0.7709]], "relaxed_in": "r²SCAN", "starting_structure": "a guess, made by putting other elements into another crystal's structure, and relaxing or resizing it with learned potentials"}, "values": {"filled_shells": {"Gd 5d": {"electrons_per_atom": 1.7, "centre_eV": null, "lower_mark_eV": null, "upper_mark_eV": -0.9}, "Gd 4f": {"electrons_per_atom": 7.1, "centre_eV": -4.37, "lower_mark_eV": -4.5, "upper_mark_eV": -4.2}, "As 4s": {"electrons_per_atom": 1.7, "centre_eV": -10.28, "lower_mark_eV": -14.6, "upper_mark_eV": -2.1}, "As 4p": {"electrons_per_atom": 2.7, "centre_eV": null, "lower_mark_eV": null, "upper_mark_eV": -1.2}, "S 3p": {"electrons_per_atom": 4.6, "centre_eV": -1.99, "lower_mark_eV": -4.3, "upper_mark_eV": -0.5}, "Cl 3p": {"electrons_per_atom": 5.5, "centre_eV": -2.83, "lower_mark_eV": -4.1, "upper_mark_eV": -1.4}}, "shares_within_0.3_eV_of_the_valence_band_top_percent": {"S 3p": 78, "Gd 5d": 6, "As 4p": 5, "As 4s": 3, "Cl 3p": 3, "Gd 4f": 2, "the rest": 3}, "shares_within_0.3_eV_of_the_conduction_band_bottom_percent": {"Gd 4f": 88, "Gd 5d": 4, "S 3p": 2, "As 4p": 2, "As 4s": 1, "the rest": 2}, "shares_of_the_highest_filled_state_percent": {"S 3p": 83, "Gd 5d": 7, "Cl 3p": 6, "As 4s": 1, "As 4p": 1, "Gd 4f": 1, "the rest": 2}, "shares_of_the_lowest_empty_state_percent": {"Gd 5d": 36, "S 3p": 17, "Gd 4f": 14, "As 4p": 14, "As 4s": 8, "the rest": 10}, "other_spins_edge_below_the_valence_band_top_eV": 0.04, "other_spins_edge_above_the_conduction_band_bottom_eV": 0.04, "top_and_bottom_have_opposite_spins": false}, "ground_state": {"method": "r²SCAN", "program": "our DFT code", "energy_above_hull_meV_per_atom": 0, "magnetic_order": "ferrimagnetic", "kind_of_order_is_decided_in_this_method": false}, "notes_on_the_results": {"notes": ["Part of Gd 5d lies far down, among the s bands, which pull its lower mark down to −12.3 eV, and can pull its centre too, which comes out at −3.59 eV, so neither is given as a value.", "Part of As 4p lies far down, among the s bands, which pull its lower mark down to −12.3 eV, and can pull its centre too, which comes out at −4.68 eV, so neither is given as a value.", "The remaining notes are on the crystal's structure and ground state.", "The magnetic order is undecided, since the lowest states are too close to rank with confidence."]}, "run_times": {"this_property": ["Our DFT code, r²SCAN single point with density of states (22 atoms, 4×4×4 k-mesh, 648-point k-mesh for the density of states, spin-polarised): 11 min on 16 vCPUs (Intel Xeon)."]}}